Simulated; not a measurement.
{"property": "local vibrational modes of a defect", "host": "Hf₀.₅Zr₀.₅O₂ in hafnia's polar orthorhombic form, with Hf and Zr in alternate (001) planes", "formula": "HfZrO4", "defect": "C on a site of O", "symbol": "C_O", "charge": "+2", "space_group_of_the_host": "Pc", "series": ["Local modes of an atom on a site of O in Hf₀.₅Zr₀.₅O₂ in hafnia's polar orthorhombic form, with Hf and Zr in alternate (001) planes", "Local modes of C_O in Hf₀.₅Zr₀.₅O₂ in hafnia's polar orthorhombic form, with Hf and Zr in alternate (001) planes, by charge", "Local modes of C_O(+2) across hosts"], "method": "Every value is calculated by DFT, and not measured, in the plane-wave PAW program VASP 6.6.1, and is in the meta-GGA r²SCAN unless it's under another method's name. The cell has 96 sites, on the lattice of r²SCAN in our DFT code, with one mean-value k-point, a cutoff of 500 eV and the PAW files C_GW_new, Hf_sv_GW, O_GW_new and Zr_sv_GW. Its charge has a uniform background, and its forces no correction for that. Each run began with a rough one in PBEsol, from neutral atoms, whose mismatch in charge can set off a BRMIX warning there. The form and spin that it starts from were the lowest at this charge in HSE06, in a search of many sites, shapes and spins in our DFT code, on an earlier build, in which this charge is stable for some Fermi levels. That leaves out states whose carrier spreads into the host's bands. Such a search misses a lower form in about 4% of cases. r²SCAN relaxed that start, and moved the light atom (C#1) by ±0.02 Å along three axes. The other force constants began as the perfect supercell's in r²SCAN, with guessed springs for new bonds. Those that a local mode needs were then calculated, by further moves along it, until at least 95% of it lay along calculated moves. That analysis is by our own code. To compare methods, the screened hybrid HSE06 and the GGAs PBEsol and RPBE were each set to relax the defect in that cell, and to move it there along the highest of those modes, up to three (only the highest of a degenerate set), allowing for a small change in their shape. All keep that one lattice. Each method's own would change its values. There is no dispersion term, spin–orbit coupling, temperature or zero-point expansion of the lattice.", "lab_check": "For modes of heavier atoms, r²SCAN passed a check against 45 measured lines in semiconductors, with none in an oxide. It found no mode for one. Its harmonic values of the rest were 2.0% off on average and 9% at worst, and its changes between defects in one host were 8% off, with the right sign in 269 of the 270 that were over 3%. HSE06 was about 2% off, and PBEsol and RPBE 3 to 4% too low. Over both H and heavier atoms, 45 isotope shifts were 4.6% off. Most of the measured lines were read in abstracts, reviews and tables, and no mode in a gap of the host's bands was among them.", "known_error": "In 95 defects in oxides, nitrides and other crystals with wide gaps, a cell of about twice this size changed local modes by 0.5% on average and 2.6% at most, but for one that relaxed otherwise. A 2×2×2 k-mesh changed those of about 120 defects by 0.2% on average and 3% at most. Harder PAW files at 950 eV changed 115 defects' modes by 0.5% on average and 7% at most. Moving every atom changed three defects' by at most 0.2%. A mode near a band's edge can count as local in one cell and not in another, and one can be missed if it's weakly localised, above all in a gap, or if it lies mostly on a displaced neighbour. Under 1,000 cm⁻¹ HSE06's values, which come from its forces, are now and then rough. ", "definitions": "A local mode here lies outside the perfect crystal's phonon bands (over 1% above their top, or in a gap and 2.5% clear of them), and has at least 30% of its kinetic energy on the light atoms and their neighbours. The defect's other atoms may have modes of their own, which are given apart, and only where they were calculated and lie over 2% above the bands. The point group is that of the atoms within about 3 Å of the defect, to 0.05 Å. Modes that it makes degenerate are given as one, at their mean, since the cell's shape and its k-points can split them, and can lower the point group too. Wavenumbers are harmonic unless they're called anharmonic, and are for each element's commonest isotope. Whether a mode shows in infrared absorption or Raman scattering isn't calculated. A light atom's force constants and own wavenumbers are with every other atom held, along its three principal axes, and aren't lines of a spectrum. Its quartiles are those of the wavenumbers among which its kinetic energy along that axis is shared once all atoms move. Inside the host's bands these are rough, since they rest mostly on the perfect crystal's force constants, and are no sharp lines. A small v is a vacancy.", "notes": ["In the search this charge was stable over less than 0.15 eV of Fermi levels in HSE06 and not stable in r²SCAN, so it may not occur in equilibrium."], "structure_in_r²SCAN": {"shape": "One C lies between the sites, with 2 O at 1.47 to 1.50 Å, 1 Hf at 2.18 Å and 2 Zr at 2.23 to 2.82 Å. A 4-fold site of O is empty, 1.39 Å from the C.", "point_group": "C1", "atoms_Å": {"C#1": "0.000 0.000 0.000", "O#2": "-0.859 1.194 0.033", "O#3": "1.359 0.557 0.293", "Hf#4": "1.204 -0.298 -1.795", "Zr#5": "-1.879 -0.339 1.144", "Zr#6": "0.838 2.489 1.030"}, "largest_force_left_eV/Å": 0.007}, "electrons_in_r²SCAN": {"net_spin_μB": 0, "least_gap_within_one_spin_at_the_k_point_eV": 2.2, "energies_of_other_net_spins_above_it_unrelaxed_eV": {"2 μB": 2.13}}, "top_of_the_host's_phonon_bands_in_r²SCAN": "784 cm⁻¹, from the force constants of a perfect cell of 144 sites. Those lack the long-range field of the longest longitudinal optical waves, which may lie higher, or in a gap. Without that field a gap among the optical bands can also close, and a mode in it then isn't listed.", "local_modes": [{"r²SCAN_wavenumber_cm⁻¹": 871, "degeneracy": 1, "lies": "11% above the host's phonon bands", "motion": "It mainly stretches O#2–C#1.", "shares_of_its_kinetic_energy": {"C#1": 0.56, "O#2": 0.35, "O#3": 0.04}, "moves_for_a_longest_of_1": {"C#1": "0.38 -0.86 -0.35", "O#2": "-0.23 0.63 -0.12", "O#3": "0.07 0.22 0.08"}, "changes_of_bonds_with_those_moves": {"C#1–O#2": 1.57, "C#1–O#3": 0.2, "C#1–Hf#4": -0.63, "C#1–Zr#5": 0.39, "C#1–Zr#6": 0.78}, "isotopes_in_r²SCAN": [{"change": "¹³C in place of ¹²C at C#1", "wavenumber_cm⁻¹": 853, "shift_cm⁻¹": -18.4}, {"change": "¹⁸O in place of ¹⁶O at O#2", "wavenumber_cm⁻¹": 855, "shift_cm⁻¹": -16.4}], "by_method_cm⁻¹": {"r²SCAN": 871, "HSE06": 918, "PBEsol": 869, "RPBE": 854}, "methods'_range_as_%_of_their_mean": 7.3}, {"r²SCAN_wavenumber_cm⁻¹": 845, "degeneracy": 1, "lies": "8% above the host's phonon bands", "motion": "C#1 moves to and fro between O#3 and Zr#5, lengthening one distance as it shortens the other: an asymmetric stretch.", "shares_of_its_kinetic_energy": {"C#1": 0.76, "O#3": 0.15}, "moves_for_a_longest_of_1": {"C#1": "-0.87 -0.39 0.31", "O#2": "0.09 0.04 0.03", "O#3": "0.27 0.26 0.11"}, "changes_of_bonds_with_those_moves": {"C#1–O#2": -0.21, "C#1–O#3": 1.24, "C#1–Hf#4": 0.69, "C#1–Zr#5": -1.0, "C#1–Zr#6": 0.5}, "isotopes_in_r²SCAN": [{"change": "¹³C in place of ¹²C at C#1", "wavenumber_cm⁻¹": 820, "shift_cm⁻¹": -24.9}, {"change": "¹⁸O in place of ¹⁶O at O#3", "wavenumber_cm⁻¹": 838, "shift_cm⁻¹": -7.4}], "by_method_cm⁻¹": {"r²SCAN": 845, "HSE06": 887, "PBEsol": 856, "RPBE": 832}, "methods'_range_as_%_of_their_mean": 6.5}], "light_atoms_in_r²SCAN": [{"atom": "C#1", "neighbours_Å": {"O#2": 1.471, "O#3": 1.498, "Hf#4": 2.182, "Zr#5": 2.225, "Zr#6": 2.821}, "principal_axes": [{"axis": "0.88 0.10 -0.47", "force_constant_eV/Å²": 27.0, "own_wavenumber_cm⁻¹": 783, "quartiles_cm⁻¹": [850, 850, 850]}, {"axis": "0.02 0.97 0.25", "force_constant_eV/Å²": 22.4, "own_wavenumber_cm⁻¹": 712, "quartiles_cm⁻¹": [490, 850, 870]}, {"axis": "0.48 -0.23 0.85", "force_constant_eV/Å²": 10.7, "own_wavenumber_cm⁻¹": 492, "quartiles_cm⁻¹": [340, 530, 570]}]}], "bonds_by_method_Å": {"mean from C#1 to O#2 and O#3": {"r²SCAN": 1.485, "HSE06": 1.47, "PBEsol": 1.471, "RPBE": 1.49}}, "host_crystal": {"primitive_cell_Å": ["0.0000 5.0511 0.0000", "-0.0077 0.0000 5.0781", "5.2654 0.0000 -0.0080"], "supercell_matrices": {"96 sites": [[0, 0, 2], [1, 2, 0], [-2, 0, 1]]}}, "run_times": ["r²SCAN relaxation, force constants and local modes, in VASP, in the small cell (96 atoms): 3,366 s on 16 vCPUs (AMD EPYC).", "HSE06 relaxation and displacements, in VASP, in the small cell (96 atoms): 5,318 s on 32 vCPUs (AMD EPYC).", "PBEsol relaxation and displacements, in VASP, in the small cell (96 atoms): 747 s on 16 vCPUs (AMD EPYC).", "RPBE relaxation and displacements, in VASP, in the small cell (96 atoms): 1,183 s on 16 vCPUs (AMD EPYC).", "r²SCAN single point at another spin, in VASP, in the small cell (96 atoms): 270 s on 16 vCPUs (AMD EPYC)."]}